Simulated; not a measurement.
{"material": "I4/mmm SnF₄(001) on I-42m Cu₂CdGeTe₄(001)", "family": "junctions of semiconductors and insulators", "design": {"substrate": "Cu2CdGeTe4", "film": "SnF4", "fit": 1}, "method": "One abrupt interface between two stoichiometric slabs in vacuum, at 0 K, with the film strained to the substrate. Indices are on the axes of each space group's standard setting. Each crystal was relaxed beforehand in r²SCAN+rVV10 in VASP. The learned potential PET-MAD ranked its faces and endings, and with D3 chose the arrangement, and but for magnetic metals and some other magnets set the film's thinning and inner displacements and each slab's far face, which DFT holds as they are. r²SCAN+rVV10 in our DFT code (PAW, 480 eV, dipole correction) relaxed up to 6 Å on each side of the interface, and the same atoms of each slab alone, for up to three pairs of endings. The values are those of the pair with the highest work of separation less the cost of its two cuts, which is the potential's less what the bare slabs gain in DFT. Band edges are those of the unstrained bulk crystals in HSE06, plus any spin–orbit shift from r²SCAN in VASP, lined up by the atoms' potentials in each slab's middle, and followed to the interface along any field there.", "check_against_measurements": {"summary": "The valence offsets were compared with published measurements on 103 pairs, whatever face was measured, and the conduction offsets on 40, many of them derived from measured gaps. They were 0.91 and 0.93 eV off (root mean square). Half of the valence offsets were within 0.38 eV, but 19 missed by over 1 eV, and the worst by 3.9 eV. Sorted afterwards, those with a face that is said to be made neutral by a partly filled plane, or with a warning of a field, did no better than predicting no change, and those with a gap of over 6 eV were about 1.2 eV off. The work and the dipole are unchecked. About a fifth of the library was added after this comparison: most of its magnets, ordered alloys and semimetals, every crystal of over 24 atoms, and those with Pr, Nd or a noble gas.", "properties": {"valence offset": {"bar": "missed, with a mean error in a change of 0.92 eV, against a bar of 0.35 and 1.76 for predicting no change", "least_change_taken_as_resolved": "0.95 eV"}, "conduction offset": {"bar": "missed, with a mean error in a change of 0.70 eV, against a bar of 0.35 and 1.42 for predicting no change", "least_change_taken_as_resolved": "0.95 eV"}}}, "warnings": ["Spin–orbit coupling may close or invert Cu₂CdGeTe₄'s gap, which these edges don't allow for, so they may be out by a few tenths of an eV.", "Nothing tests how far the two crystals would react in time, or whether this interface could be grown. Other faces, endings or oxygen contents can give very different values."], "caution": "Some of these results are doubtful; see the notes after them.", "substrate": {"formula": "Cu2CdGeTe4", "space_group": "I-42m", "lattice_lengths_A": [6.153, 6.153, 11.938], "face": "(001)", "cells_in_the_ending": 1, "outer_planes_before_relaxing": "Cu, Te₂ at 1.3 Å, CdGe at 3.0 Å (the cut goes through a plane of Cu₂, and leaves it partly filled, with Cu)", "on_the_relaxed_bare_face": "each element's outermost atom lies at a depth of 0.0 Å for Cu, 0.0 Å for Te, 1.7 Å for Cd and 1.8 Å for Ge", "hse06_gap_eV": 0.53, "r2scan_rvv10_gap_without_spin_orbit_coupling_eV": 0.16, "spin_orbit_coupling_included": true, "bare_ionisation_energy_eV": 4.85, "bare_electron_affinity_eV": 4.33}, "film": {"formula": "SnF4", "space_group": "I4/mmm", "lattice_lengths_A": [4.065, 4.065, 7.606], "face": "(001)", "cells_in_the_ending": 1, "outer_planes_before_relaxing": "F, SnF₂ at 1.9 Å", "on_the_relaxed_bare_face": "each element's outermost atom lies at a depth of 0.0 Å for F and 1.8 Å for Sn", "note": "The lattice lengths are the unstrained crystal's, and the bare levels the strained film's.", "hse06_gap_eV": 5.54, "r2scan_rvv10_gap_without_spin_orbit_coupling_eV": 4.07, "spin_orbit_coupling_included": true, "bare_ionisation_energy_eV": 12.78, "bare_electron_affinity_eV": 7.23}, "fit": "5 cells of SnF₄(001) on 2 of Cu₂CdGeTe₄(001), with [2-10] along [110], in 75.7 Å² and 189 atoms; the film is strained by −4.3% and −4.3% in the plane and +0.3% along its normal", "values": {"valence_offset_eV": -5.98, "conduction_offset_eV": -0.96, "work_of_separation_J_per_m2": 0.27, "shortest_distance_across_A": 2.28, "interface_dipole_eV": 1.95, "alignment": "a broken gap (type III), with the lower conduction edge in SnF₄ and the higher valence edge in Cu₂CdGeTe₄"}, "standard_errors": {"valence_offset_eV": 0.2, "conduction_offset_eV": 0.2, "interface_dipole_eV": 0.2}, "definitions": {"valence_offset_eV": "The film's valence edge less the substrate's.", "conduction_offset_eV": "The film's conduction edge less the substrate's.", "work_of_separation_J_per_m2": "The energy to part the interface into two relaxed slabs, with the film still strained.", "shortest_distance_across_A": "The shortest distance between an atom of the substrate and one of the film.", "interface_dipole_eV": "How far joining raises the film's levels against the substrate's, from where a common vacuum level puts them.", "standard_errors": "Rough allowances for tied endings, a field in a slab, charge in r²SCAN's bands or a semimetal's gap on the k-mesh. They aren't statistical, and leave out the method's own error."}, "search": ["the learned potential PET-MAD, with D3's dispersion, relaxed 32 placings, and has a work of separation of 0.45 J/m² for this one", "Cu₂CdGeTe₄ ends, before relaxing and in one cell of its face, in Cu, Te₂ at 1.3 Å, CdGe at 3.0 Å (the cut goes through a plane of Cu₂, and leaves it partly filled, with Cu)", "SnF₄ ends, before relaxing and in one cell of its face, in F, SnF₂ at 1.9 Å"], "other_endings": [], "bonding": "shortest distance across 2.28 Å (F–Cu, the film's atom first); contacts within 1.17 times their covalent radii and 0.7 Å of both atoms' shortest: none", "structure": {"cell_A": [[6.153, 6.153, 0.0], [-6.153, 6.153, 0.0], [0.0, 0.0, 56.0]], "symbols": "Cu Te Te Cd Ge Te Te Cu Cu Te Te Cd Ge Te Te Cu Cu Te Te Cd Ge Te Te Cu Cu Te Te Cd Ge Te Te Cu Cu Te Te Cd Ge Te Te Cu Cu Te Te Cd Ge Te Te Cu Cu Te Te Cd Ge Te Te Cu Cu Te Te Cd Ge Te Te Cu F Sn F F F F Sn F F F F Sn F F F F Sn F F F F Sn F F F F Sn F F F F Sn F F F F Sn F F F F Sn F F F F Sn F F F F Sn F F F F Sn F F F F Sn F F F F Sn F F F F Sn F F F F Sn F F F F Sn F F F F Sn F F F F Sn F F F F Sn F F F F Sn F F F F Sn F F F F Sn F F F F Sn F F F F Sn F F F", "substrate_atoms": 64, "positions_from_the_learned_potential_A": [[-3.07, 6.18, 6.51], [1.26, 4.59, 6.55], [-1.23, 7.74, 6.55], [-3.08, 9.22, 8.13], [6.15, 6.15, 8.24], [4.67, 4.69, 9.85], [-4.68, 7.61, 9.85], [0.0, 3.08, 11.18], [-3.08, 6.15, 11.18], [-1.63, 7.78, 12.53], [1.63, 4.53, 12.53], [0.0, 0.0, 14.17], [3.08, 3.08, 14.17], [1.63, 1.63, 15.81], [4.53, 4.53, 15.81], [-3.08, 6.15, 17.15], [0.0, 3.08, 17.15], [1.45, 4.7, 18.49], [-1.45, 7.6, 18.49], [3.08, 3.08, 20.14], [0.0, 0.0, 20.14], [4.7, 4.7, 21.78], [1.45, 1.45, 21.78], [0.0, 3.08, 23.12], [-3.08, 6.15, 23.12], [-1.61, 7.76, 24.44], [1.62, 4.53, 24.43], [-6.13, 6.17, 26.26], [-3.06, 9.24, 26.05], [-4.38, 7.8, 27.77], [4.4, 4.55, 27.75], [-0.06, 8.97, 28.16], [3.08, 6.18, 6.51], [1.26, 10.75, 6.55], [-1.23, 1.58, 6.55], [3.07, 9.22, 8.13], [-0.0, 6.15, 8.24], [-1.48, 4.69, 9.85], [1.47, 7.61, 9.85], [0.0, 9.23, 11.18], [3.08, 6.15, 11.18], [-1.63, 1.63, 12.53], [-4.53, 4.53, 12.53], [0.0, 6.15, 14.17], [-3.08, 3.08, 14.17], [1.63, 7.78, 15.81], [-1.63, 4.53, 15.81], [3.08, 6.15, 17.15], [0.0, 9.23, 17.15], [-4.7, 4.7, 18.49], [-1.45, 1.45, 18.49], [-3.08, 3.08, 20.14], [0.0, 6.15, 20.14], [-1.45, 4.7, 21.78], [1.45, 7.6, 21.78], [0.0, 9.23, 23.12], [3.08, 6.15, 23.12], [-1.59, 1.61, 24.46], [1.59, 10.69, 24.46], [-0.01, 6.13, 26.19], [3.06, 9.21, 26.06], [1.89, 7.56, 27.7], [-1.95, 4.72, 27.69], [0.05, 3.36, 28.08], [4.13, 5.71, 49.49], [4.14, 5.73, 47.6], [3.56, 7.59, 47.63], [2.28, 5.14, 47.63], [-0.78, 8.2, 45.7], [1.69, 6.98, 45.6], [1.69, 6.98, 43.7], [2.3, 5.13, 43.7], [3.53, 7.59, 43.69], [1.69, 6.98, 41.79], [4.15, 5.75, 41.79], [4.15, 5.75, 39.88], [3.53, 7.59, 39.88], [2.3, 5.13, 39.88], [-0.77, 8.21, 37.97], [1.69, 6.98, 37.98], [1.69, 6.98, 36.07], [2.3, 5.13, 36.06], [3.53, 7.59, 36.06], [1.58, 6.98, 34.15], [3.99, 5.68, 34.03], [4.12, 5.77, 32.16], [2.95, 7.4, 32.08], [2.34, 4.96, 31.7], [-0.46, 8.12, 30.19], [2.9, 9.4, 49.49], [-3.25, 3.27, 47.6], [-3.83, 5.12, 47.63], [1.05, 8.83, 47.63], [4.15, 5.73, 45.7], [0.46, 10.67, 45.6], [0.46, 10.67, 43.7], [1.07, 8.82, 43.7], [-3.85, 5.13, 43.69], [0.46, 10.67, 41.79], [-3.24, 3.28, 41.79], [-3.23, 3.28, 39.88], [-3.85, 5.13, 39.88], [1.07, 8.82, 39.88], [4.15, 5.74, 37.97], [0.46, 10.67, 37.98], [0.46, 10.67, 36.07], [1.07, 8.82, 36.06], [-3.85, 5.13, 36.06], [0.47, 10.72, 34.15], [-3.21, 3.26, 34.07], [-3.22, 3.22, 32.19], [-3.2, 5.21, 32.1], [0.94, 9.26, 32.12], [4.42, 6.15, 30.32], [0.44, 4.48, 49.49], [0.45, 4.5, 47.6], [-0.13, 6.36, 47.63], [-1.41, 3.91, 47.63], [-4.47, 6.97, 45.7], [-2.0, 5.75, 45.6], [-2.0, 5.75, 43.7], [-1.39, 3.9, 43.7], [-0.16, 6.36, 43.69], [-2.01, 5.74, 41.79], [0.46, 4.51, 41.79], [0.46, 4.51, 39.88], [-0.16, 6.36, 39.88], [-1.39, 3.9, 39.88], [-4.47, 6.98, 37.97], [-2.0, 5.75, 37.98], [-2.0, 5.75, 36.07], [-1.39, 3.9, 36.06], [-0.16, 6.36, 36.06], [-1.9, 5.72, 34.15], [0.52, 4.4, 33.93], [0.46, 4.37, 32.06], [-0.2, 6.26, 32.06], [-1.23, 3.3, 31.97], [-4.75, 6.33, 30.35], [-0.79, 8.17, 49.49], [-0.78, 8.19, 47.6], [-1.36, 10.05, 47.63], [-2.64, 7.6, 47.63], [0.45, 4.5, 45.7], [2.92, 3.28, 45.6], [2.92, 3.28, 43.7], [-2.62, 7.59, 43.7], [-1.39, 10.05, 43.69], [2.92, 3.28, 41.79], [-0.77, 8.21, 41.79], [-0.77, 8.21, 39.88], [-1.39, 10.05, 39.88], [-2.62, 7.59, 39.88], [0.46, 4.51, 37.97], [2.92, 3.28, 37.98], [2.92, 3.28, 36.07], [-2.62, 7.59, 36.06], [-1.39, 10.05, 36.06], [2.92, 3.28, 34.14], [-0.86, 8.24, 33.98], [-0.75, 8.19, 32.1], [-1.47, 10.04, 31.79], [-2.62, 7.64, 31.66], [0.27, 4.48, 30.14], [-4.48, 6.94, 49.49], [-4.48, 6.96, 47.6], [1.1, 2.66, 47.63], [-0.18, 0.22, 47.63], [-3.24, 3.27, 45.7], [-0.77, 2.05, 45.6], [-0.77, 2.05, 43.7], [-0.16, 0.21, 43.7], [1.07, 2.67, 43.69], [-0.77, 2.05, 41.79], [-4.47, 6.98, 41.79], [-4.46, 6.98, 39.88], [1.07, 2.67, 39.88], [-0.16, 0.21, 39.88], [-3.24, 3.28, 37.97], [-0.77, 2.05, 37.98], [-0.77, 2.05, 36.07], [-0.16, 0.21, 36.06], [1.07, 2.67, 36.06], [-0.79, 2.02, 34.15], [-4.28, 7.0, 34.02], [-4.4, 6.81, 32.15], [1.23, 2.55, 31.74], [-0.18, 0.27, 32.43], [2.84, 9.4, 30.29]], "relaxed_positions_A": [[-3.07, 6.18, 6.51], [1.26, 4.59, 6.55], [-1.23, 7.74, 6.55], [-3.08, 9.22, 8.13], [6.15, 6.15, 8.24], [4.67, 4.69, 9.85], [-4.68, 7.61, 9.85], [0.0, 3.08, 11.18], [-3.08, 6.15, 11.18], [-1.63, 7.78, 12.53], [1.63, 4.53, 12.53], [0.0, 0.0, 14.17], [3.08, 3.08, 14.17], [1.63, 1.63, 15.81], [4.53, 4.53, 15.81], [-3.08, 6.15, 17.15], [0.0, 3.08, 17.15], [1.45, 4.7, 18.49], [-1.45, 7.6, 18.49], [3.08, 3.08, 20.14], [0.0, 0.0, 20.14], [4.7, 4.7, 21.78], [1.45, 1.45, 21.78], [0.0, 3.08, 23.12], [-3.08, 6.15, 23.12], [-1.61, 7.76, 24.44], [1.61, 4.54, 24.44], [-6.14, 6.17, 26.23], [-3.06, 9.24, 26.06], [-4.38, 7.78, 27.78], [4.4, 4.57, 27.77], [-0.04, 9.04, 28.14], [3.08, 6.18, 6.51], [1.26, 10.75, 6.55], [-1.23, 1.58, 6.55], [3.07, 9.22, 8.13], [-0.0, 6.15, 8.24], [-1.48, 4.69, 9.85], [1.47, 7.61, 9.85], [0.0, 9.23, 11.18], [3.08, 6.15, 11.18], [-1.63, 1.63, 12.53], [-4.53, 4.53, 12.53], [0.0, 6.15, 14.17], [-3.08, 3.08, 14.17], [1.63, 7.78, 15.81], [-1.63, 4.53, 15.81], [3.08, 6.15, 17.15], [0.0, 9.23, 17.15], [-4.7, 4.7, 18.49], [-1.45, 1.45, 18.49], [-3.08, 3.08, 20.14], [0.0, 6.15, 20.14], [-1.45, 4.7, 21.78], [1.45, 7.6, 21.78], [0.0, 9.23, 23.12], [3.08, 6.15, 23.12], [-1.6, 1.61, 24.46], [1.59, 10.7, 24.46], [-0.01, 6.14, 26.16], [3.06, 9.22, 26.07], [1.86, 7.58, 27.72], [-1.91, 4.71, 27.71], [0.03, 3.29, 28.07], [4.14, 5.69, 49.51], [4.14, 5.71, 47.62], [3.56, 7.57, 47.64], [2.29, 5.12, 47.65], [-0.77, 8.18, 45.72], [1.69, 6.96, 45.62], [1.69, 6.96, 43.72], [2.31, 5.11, 43.72], [3.54, 7.57, 43.71], [1.69, 6.96, 41.8], [4.15, 5.73, 41.81], [4.15, 5.73, 39.9], [3.54, 7.57, 39.9], [2.31, 5.11, 39.9], [-0.77, 8.19, 37.99], [1.69, 6.96, 38.0], [1.69, 6.96, 36.08], [2.31, 5.11, 36.08], [3.54, 7.57, 36.08], [1.57, 6.97, 34.19], [3.99, 5.68, 34.04], [4.12, 5.79, 32.15], [2.89, 7.39, 32.13], [2.34, 4.94, 31.74], [-0.4, 8.11, 30.19], [2.9, 9.38, 49.51], [-3.24, 3.25, 47.62], [-3.82, 5.11, 47.64], [1.06, 8.81, 47.65], [4.15, 5.72, 45.72], [0.46, 10.65, 45.62], [0.46, 10.65, 43.72], [1.08, 8.8, 43.72], [-3.85, 5.11, 43.71], [0.46, 10.65, 41.8], [-3.23, 3.27, 41.81], [-3.23, 3.27, 39.9], [-3.85, 5.11, 39.9], [1.08, 8.8, 39.9], [4.15, 5.73, 37.99], [0.46, 10.65, 38.0], [0.46, 10.65, 36.08], [1.08, 8.8, 36.08], [-3.85, 5.11, 36.08], [0.48, 10.71, 34.19], [-3.2, 3.25, 34.07], [-3.22, 3.23, 32.16], [-3.14, 5.22, 32.14], [0.94, 9.34, 32.14], [4.44, 6.27, 30.34], [0.44, 4.46, 49.51], [0.45, 4.48, 47.62], [-0.13, 6.34, 47.64], [-1.4, 3.89, 47.65], [-4.46, 6.95, 45.72], [-2.0, 5.73, 45.62], [-2.0, 5.73, 43.72], [-1.39, 3.88, 43.72], [-0.15, 6.34, 43.71], [-2.0, 5.73, 41.8], [0.46, 4.5, 41.81], [0.46, 4.5, 39.9], [-0.16, 6.34, 39.9], [-1.38, 3.88, 39.9], [-4.46, 6.96, 37.99], [-2.0, 5.73, 38.0], [-2.0, 5.73, 36.08], [-1.39, 3.88, 36.08], [-0.15, 6.34, 36.08], [-1.88, 5.71, 34.19], [0.51, 4.36, 33.94], [0.45, 4.37, 32.05], [-0.18, 6.28, 32.13], [-1.23, 3.24, 32.01], [-4.77, 6.22, 30.37], [-0.79, 8.15, 49.51], [-0.78, 8.17, 47.62], [-1.36, 10.03, 47.64], [-2.63, 7.58, 47.65], [0.46, 4.49, 45.72], [2.92, 3.27, 45.62], [2.92, 3.27, 43.72], [-2.62, 7.57, 43.72], [-1.38, 10.03, 43.71], [2.92, 3.26, 41.8], [-0.77, 8.19, 41.81], [-0.77, 8.19, 39.9], [-1.39, 10.03, 39.9], [-2.62, 7.57, 39.9], [0.46, 4.5, 37.99], [2.92, 3.27, 38.0], [2.92, 3.27, 36.08], [-2.62, 7.57, 36.08], [-1.38, 10.03, 36.08], [2.92, 3.26, 34.18], [-0.85, 8.26, 33.98], [-0.73, 8.21, 32.09], [-1.47, 10.06, 31.79], [-2.62, 7.67, 31.68], [0.23, 4.5, 30.15], [-4.48, 6.92, 49.51], [-4.47, 6.94, 47.62], [1.1, 2.64, 47.64], [-0.17, 0.2, 47.65], [-3.23, 3.26, 45.72], [-0.77, 2.04, 45.62], [-0.77, 2.03, 43.72], [-0.16, 0.19, 43.72], [1.08, 2.65, 43.71], [-0.77, 2.03, 41.8], [-4.46, 6.96, 41.81], [-4.46, 6.96, 39.9], [1.08, 2.65, 39.9], [-0.15, 0.19, 39.9], [-3.23, 3.26, 37.99], [-0.77, 2.03, 38.0], [-0.77, 2.03, 36.08], [-0.16, 0.19, 36.08], [1.08, 2.65, 36.08], [-0.78, 1.99, 34.19], [-4.26, 6.98, 34.02], [-4.39, 6.8, 32.14], [1.21, 2.53, 31.75], [-0.16, 0.22, 32.48], [2.85, 9.39, 30.27]], "largest_force_eV_per_A": 0.034}, "notes_on_the_results": {"known_limit": "Our DFT code often warns that a k-mesh, which is shifted off Γ, lacks the crystal's symmetry. For 107 bulk crystals with that warning, the HSE06 gaps were within 0.1 eV of VASP's. Its effect on the slabs is untested. ", "warnings": ["Cu₂CdGeTe₄'s bare levels, and so the dipole, are those of its partly filled plane, and may be far from a real surface's. So may the line-up, where the crystals hardly bond.", "In the slab of SnF₄, the elements' potentials have shifted from the bulk's by amounts that differ by 0.64 eV, and their mean places its edges.", "In r²SCAN's narrower gaps the two crystals' bands overlap, so charge that passes between them may make the offsets too small.", "Alone, the slab of Cu₂CdGeTe₄ has rearranged, moving an atom of Cu by 1.3 Å, much as in the joined cell. Its bare levels are that slab's, and the work is measured against it."]}, "run_times": ["structure search with the learned potential PET-MAD and D3 (189 atoms): 585 s on 16 vCPUs (Intel Xeon).", "r²SCAN+rVV10 potentials and edges of a bulk crystal in our DFT code, 2 runs (5 to 8 atoms): 5 to 7 s each on 16 vCPUs (AMD EPYC).", "HSE06 band edges of a bulk crystal in our DFT code, 2 runs (5 to 8 atoms): 6 to 37 s each on 16 vCPUs (AMD EPYC).", "r²SCAN+rVV10 relaxation of a slab in our DFT code, 3 runs (64 to 189 atoms): 77 to 778 s each on 16 vCPUs (AMD EPYC, Intel Xeon).", "r²SCAN+rVV10 single point of a slab in our DFT code (189 atoms): 320 s on 60 vCPUs (Intel Xeon).", "r²SCAN+rVV10 single point of a slab in our DFT code, 2 runs (64 to 125 atoms): 129 to 156 s each on 16 vCPUs (AMD EPYC, Intel Xeon)."]}